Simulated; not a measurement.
{"title": "Ordered monolayers of R–COOH (R = octyl) on bare RuAl(110)", "method": "Plane-wave PAW DFT in VASP 6.6.1, at 0 K with no vibrations. rev-vdW-DF2 relaxed the structures, and r²SCAN+rVV10, optB88-vdW and BEEF-vdW are single points on those. The three vdW-DFs use VASP's recommended PAW datasets at 500 eV, and r²SCAN+rVV10 harder ones at 600 eV. The single points have real-space projectors, a dipole correction and on a metal a finer mesh of k-points than the relaxations. Smearing is Gaussian, of 0.15 eV on a metal and otherwise 0.03, and energies are extrapolated to none. At each density, rigid molecules with extended chains were packed from random starts, the learned potential PET-MAD-S with D3 relaxed and varied the best of those, and DFT relaxed the lowest few. The free molecule is the lowest of up to four conformers, with its chain extended.", "known_errors": "This kind of calculation missed our marks against measured monolayers, each of which was compared at its measured density, or else at the one with the lowest energy per molecule. For 33 layers the change of work function was off by 0.5 to 0.6 eV (69 to 87%, by the functional), mostly too negative, which is about as poor as guessing one value. Only 8 of those were measured from a clean face, and there rev-vdW-DF2 was off by 0.4 eV (56%). The tilts of 22 were off by 23° (109%), mostly too large. The thicknesses of 13 were off by 18%, and the densities of 18 by 19%, both mostly too small. The energies are unchecked. A second, harder search of 55 random layers found a packing over 0.1 eV lower for 3 of them, by up to 0.3 eV (16%). It moved their changes of work function, which depend strongly on the packing, by about 0.14 eV (12%) on average, and by up to 1.6 eV. Finer k-points moved 16 layers' energies by at most 0.02 eV (0.3% on average). The layer is a perfect crystal with at most three molecules in its cell, on a flat face. So small a cell can space the heads unevenly, which overstates a layer's crowding. A real layer has disordered chains, domains and pinholes, and may rebuild the face, as thiolates do on Cu, Ag and Au by binding adatoms. The search started from the stated form of the head, with acidic protons free to move, so another form may be lower. No barrier to forming the layer, or to its falling apart, was calculated. The energies leave out the entropy that a gas loses on binding, and any solvent, so they don't by themselves say which density forms. ", "face": {"name": "bare RuAl(110)", "made": "The slab was cut from the bulk crystal, with 4 atomic layers. The lowest 2 are held at the bulk's places. It keeps the lattice constants of r²SCAN+rVV10, and was relaxed again in each layer's own cell.", "caveat": "In r²SCAN+rVV10 this slab is slightly lower with weak magnetic moments, which may be an artefact of the functional."}, "molecule": {"formula": "C₉H₁₈O₂", "smiles": "OC(=O)CCCCCCCC", "R": "octyl"}, "equation": "R–COOH → RCOO* + ½ H₂", "notation": "* marks what is on the face, and a negative energy is downhill from the clean face and the gas. A tilt is from the face's normal, and the thickness runs from the clean face's highest atom to each molecule's highest, both other than H, and is averaged over the cell's molecules. The change of work function is that of the vacuum level over the face, against that under the slab.", "layers": [{"molecules_per_nm²": 5.32, "area_per_molecule_Å²": 18.8, "molecules_in_the_cell": 2, "k_points": "6×8", "energy_of_the_equation_per_molecule_eV": {"rev-vdW-DF2": -1.96, "r²SCAN+rVV10": -2.06, "optB88-vdW": -2.35, "BEEF-vdW": -1.39}, "energy_per_area_in_rev-vdW-DF2_eV_per_nm²": -10.4, "change_of_work_function_eV": {"rev-vdW-DF2": -1.43, "r²SCAN+rVV10": -1.43, "optB88-vdW": -1.36, "BEEF-vdW": -1.28}, "work_function_of_the_clean_slab_eV": {"rev-vdW-DF2": 4.95, "r²SCAN+rVV10": 4.81, "optB88-vdW": 4.91, "BEEF-vdW": 4.91}, "tilt_of_each_tail_degrees": [32, 32], "thickness_Å": 11.5, "gauche_bonds_within_the_cell's_tails": 0, "each_molecule's_bonds_to_the_face_Å": ["O–Al 1.88, O–Ru 2.11", "O–Ru 2.12, O–Ru 2.13"], "packings_relaxed_with_the_potential": 80, "DFT's_other_packings_above_it_eV_per_molecule": [0.04, 0.04]}, {"molecules_per_nm²": 3.99, "area_per_molecule_Å²": 25.1, "molecules_in_the_cell": 1, "k_points": "7×10", "energy_of_the_equation_per_molecule_eV": {"rev-vdW-DF2": -1.95, "r²SCAN+rVV10": -1.97, "optB88-vdW": -2.32, "BEEF-vdW": -1.64}, "energy_per_area_in_rev-vdW-DF2_eV_per_nm²": -7.8, "change_of_work_function_eV": {"rev-vdW-DF2": -1.45, "r²SCAN+rVV10": -1.51, "optB88-vdW": -1.41, "BEEF-vdW": -1.34}, "work_function_of_the_clean_slab_eV": {"rev-vdW-DF2": 4.95, "r²SCAN+rVV10": 4.8, "optB88-vdW": 4.91, "BEEF-vdW": 4.9}, "tilt_of_each_tail_degrees": [46], "thickness_Å": 10.0, "gauche_bonds_within_the_cell's_tails": 0, "each_molecule's_bonds_to_the_face_Å": ["O–Al 1.92, O–Ru 2.13"], "packings_relaxed_with_the_potential": 79, "DFT's_other_packings_above_it_eV_per_molecule": [0.07, 0.13]}, {"molecules_per_nm²": 3.19, "area_per_molecule_Å²": 31.3, "molecules_in_the_cell": 2, "k_points": "5×6", "energy_of_the_equation_per_molecule_eV": {"rev-vdW-DF2": -1.84, "r²SCAN+rVV10": -1.88, "optB88-vdW": -2.19, "BEEF-vdW": -1.57}, "energy_per_area_in_rev-vdW-DF2_eV_per_nm²": -5.9, "change_of_work_function_eV": {"rev-vdW-DF2": -1.28, "r²SCAN+rVV10": -1.33, "optB88-vdW": -1.24, "BEEF-vdW": -1.18}, "work_function_of_the_clean_slab_eV": {"rev-vdW-DF2": 4.95, "r²SCAN+rVV10": 4.81, "optB88-vdW": 4.92, "BEEF-vdW": 4.91}, "tilt_of_each_tail_degrees": [53, 60], "thickness_Å": 8.9, "gauche_bonds_within_the_cell's_tails": 0, "each_molecule's_bonds_to_the_face_Å": ["O–Al 1.90, O–Ru 2.12", "O–Al 1.89, O–Ru 2.12"], "packings_relaxed_with_the_potential": 80, "DFT's_other_packings_above_it_eV_per_molecule": [0.04, 0.04]}], "between_the_densities": {"molecules_per_nm²_with_the_lowest_energy_per_molecule": {"rev-vdW-DF2": 5.32, "r²SCAN+rVV10": 5.32, "optB88-vdW": 5.32, "BEEF-vdW": 3.99}, "one_density_is_within_0.05_eV_of_the_lowest_in_every_method": false, "energy_of_each_added_molecule_eV": {"from 3.19 to 3.99 per nm²": {"rev-vdW-DF2": -2.4, "r²SCAN+rVV10": -2.3, "optB88-vdW": -2.9, "BEEF-vdW": -1.9}, "from 3.99 to 5.32 per nm²": {"rev-vdW-DF2": -2.0, "r²SCAN+rVV10": -2.3, "optB88-vdW": -2.4, "BEEF-vdW": -0.7}}, "note": "An added molecule's energy is a small difference between two layers, which magnifies their errors several times."}, "structure_of_one_layer": {"molecules_per_nm²": 5.32, "cell_Å": [[-5.954, 4.21, 0.0], [-2.977, -4.21, 0.0], [0.0, 0.0, 36.0]], "atoms_Å": ["Ru -2.98 2.10 1.00 held", "Al -1.49 0.00 1.00 held", "Ru -2.98 0.00 3.10 held", "Al -4.47 -2.10 3.10 held", "Ru -2.98 2.11 5.19", "Al -4.47 0.00 5.20", "Ru -5.88 -0.01 7.36", "Al -4.45 2.16 7.25", "Ru -2.98 -2.10 1.00 held", "Al -7.44 0.00 1.00 held", "Ru 0.00 0.00 3.10 held", "Al -1.49 -2.10 3.10 held", "Ru -2.94 -2.10 5.27", "Al -1.50 0.01 5.20", "Ru -3.05 0.01 7.33", "Al -4.49 -2.16 7.27", "Ru -5.95 2.10 1.00 held", "Al -4.47 0.00 1.00 held", "Ru -5.95 0.00 3.10 held", "Al -4.47 2.10 3.10 held", "Ru -5.99 2.11 5.25", "Al -7.43 -0.00 5.20", "Ru -2.99 -4.21 7.30", "Al -1.50 -2.13 7.59", "O -1.39 -1.97 9.46", "C -0.72 -1.04 10.03", "O -0.06 -0.15 9.41", "C -0.66 -1.06 11.54", "C 0.18 0.03 12.17", "C 0.27 -0.14 13.69", "C 1.12 0.93 14.39", "C 1.22 0.71 15.90", "C 2.08 1.76 16.61", "C 2.21 1.52 18.11", "C 3.07 2.57 18.81", "H -1.70 -1.03 11.90", "H -0.29 -2.06 11.83", "H 1.19 0.03 11.72", "H -0.24 1.02 11.92", "H 0.69 -1.14 13.92", "H -0.74 -0.14 14.13", "H 0.70 1.93 14.19", "H 2.13 0.94 13.95", "H 0.21 0.70 16.34", "H 1.64 -0.29 16.09", "H 3.09 1.78 16.16", "H 1.65 2.77 16.43", "H 1.20 1.50 18.57", "H 2.63 0.52 18.29", "H 2.63 3.58 18.70", "H 4.08 2.61 18.38", "H 3.17 2.37 19.89", "O -3.32 0.17 9.43", "C -4.44 0.03 10.03", "O -5.58 -0.09 9.47", "C -4.40 -0.02 11.54", "C -3.54 1.08 12.18", "C -3.45 0.91 13.69", "C -2.60 1.98 14.39", "C -2.49 1.76 15.89", "C -1.64 2.81 16.61", "C -1.52 2.56 18.11", "C -0.66 3.61 18.83", "H -5.44 0.00 11.92", "H -3.99 -1.01 11.82", "H -2.54 1.06 11.72", "H -3.97 2.07 11.93", "H -3.04 -0.09 13.92", "H -4.47 0.92 14.13", "H -3.03 2.98 14.18", "H -1.59 1.99 13.94", "H -3.51 1.75 16.34", "H -2.07 0.76 16.09", "H -0.63 2.84 16.16", "H -2.07 3.82 16.44", "H -2.52 2.53 18.57", "H -1.09 1.56 18.28", "H -1.11 4.61 18.75", "H 0.34 3.67 18.39", "H -0.55 3.38 19.90"]}, "run_times": ["rev-vdW-DF2 relaxation of a molecule in VASP, with the learned potential PET-MAD-S choosing the steps, 2 runs (29 atoms): 282 to 550 s each on 32 vCPUs (AMD EPYC, Intel Xeon).", "single points of a molecule in VASP, in rev-vdW-DF2, optB88-vdW, BEEF-vdW (29 atoms): 417 s on 32 vCPUs (AMD EPYC).", "single points of a molecule in VASP, in r²SCAN+rVV10 (29 atoms): 352 s on 32 vCPUs (AMD EPYC).", "rev-vdW-DF2 relaxation of a molecule in VASP, with the learned potential PET-MAD-S choosing the steps (2 atoms): 160 s on 8 vCPUs (AMD EPYC).", "single points of a molecule in VASP, in rev-vdW-DF2, optB88-vdW, BEEF-vdW (2 atoms): 206 s on 8 vCPUs (AMD EPYC).", "single points of a molecule in VASP, in r²SCAN+rVV10 (2 atoms): 183 s on 8 vCPUs (AMD EPYC).", "search over packings with the learned potential PET-MAD-S and D3, 2 runs (80 to 96 atoms): 350 to 506 s each on 32 vCPUs (Intel Xeon).", "rev-vdW-DF2 relaxation in VASP, with the learned potential PET-MAD-S choosing the steps, 6 runs (80 to 96 atoms): 1,146 to 3,347 s each on 32 vCPUs (AMD EPYC, Intel Xeon).", "rev-vdW-DF2 relaxation in VASP, with the learned potential PET-MAD-S choosing the steps, 12 runs (16 to 44 atoms): 438 to 2,322 s each on 16 vCPUs (AMD EPYC, Intel Xeon).", "single points in VASP, in rev-vdW-DF2, optB88-vdW, BEEF-vdW, 4 runs (80 to 96 atoms): 1,426 to 6,084 s each on 32 vCPUs (AMD EPYC, Intel Xeon).", "single points in VASP, in rev-vdW-DF2, optB88-vdW, BEEF-vdW, 8 runs (16 to 44 atoms): 1,191 to 4,123 s each on 16 vCPUs (AMD EPYC, Intel Xeon).", "single points in VASP, in r²SCAN+rVV10, 6 runs (16 to 96 atoms): 1,567 to 5,820 s each on 32 vCPUs (AMD EPYC, Intel Xeon).", "single points in VASP, in rev-vdW-DF2, with spin, 2 runs (80 to 96 atoms): 1,450 to 1,550 s each on 32 vCPUs (AMD EPYC).", "search over packings with the learned potential PET-MAD-S and D3 (44 atoms): 195 s on 16 vCPUs (AMD EPYC).", "single points in VASP, in rev-vdW-DF2, with spin (44 atoms): 636 s on 16 vCPUs (Intel Xeon)."]}